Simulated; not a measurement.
{"formula": "Y4Ru3Rh", "space_group": "P4/mmm", "property": "orbital make-up of the electronic states", "method": {"name": "r²SCAN, with Löwdin's projections of the states", "program": "our DFT code", "known_error": "In our tests on 61 crystals, our DFT code and VASP agreed within 0.05 eV on a centre and 1 point on a share nine times in ten, but another choice of orbitals often changes a share by 10 to 60% of itself, and typically moves a centre by 0.1 eV, or by 0.3 for an early metal's d and 0.7 for a metal's p."}, "notes": ["Our DFT code projects the states on free atoms' orbitals, made orthogonal by Löwdin's method, and our own script averages over energy, so counts and shares are approximate.", "A shell's centre is the mean energy of the middle 80% of its filled states, over all its element's atoms, and its marks are the means around their 10% and 90% points. Its count includes its share of the bonds, so a formally empty shell has one too.", "Energies are from the Fermi level, and states are counted down to −12 eV, or −17 for Y 4d. A shell may have gaps between its marks, so its centre is a mean and needn't be a level. Weight in a distant band can pull a mark far out, and the centre too.", "Densities of states are of both spins, and are converged to about 5%, except beside narrow peaks and in dips. Those at the Fermi level are averaged over about 0.1 eV, so beside a steep edge they take in its tail.", "The rest of the states lies in shells that aren't named, such as most elements' outer s, or in no orbital, as between the atoms. Most metals' empty p shells aren't projected on, so their neighbours' counts and shares take in part of that weight.", "The d shell of Y is wide enough to take in part of the neighbours' states, so its weight in the filled states and at the Fermi level can be too high."], "structure": {"cell": {"a": 4.804, "c": 6.788}, "sites": [["Y", "4i", 0, 0.5, 0.2484], ["Ru", "1a", 0, 0, 0], ["Ru", "1b", 0, 0, 0.5], ["Ru", "1c", 0.5, 0.5, 0], ["Rh", "1d", 0.5, 0.5, 0.5]], "relaxed_in": "r²SCAN", "starting_structure": "a guess, made by putting other elements into another crystal's structure, and relaxing or resizing it with learned potentials"}, "values": {"filled_shells": {"Y 4d": {"electrons_per_atom": 2.0, "centre_eV": -1.91, "lower_mark_eV": -3.1, "upper_mark_eV": -0.5}, "Ru 4d": {"electrons_per_atom": 7.5, "centre_eV": -1.44, "lower_mark_eV": -2.7, "upper_mark_eV": -0.5}, "Rh 4d": {"electrons_per_atom": 8.4, "centre_eV": -2.21, "lower_mark_eV": -3.0, "upper_mark_eV": -1.0}}, "states_at_the_fermi_level_per_eV_per_atom": 0.53, "mean_states_per_eV_per_atom_in_ranges_from_the_fermi_level": {"−1.5 to 0 eV": 1.54, "−0.3 to 0 eV": 0.62, "0 to 0.3 eV": 0.52, "0 to 1.5 eV": 0.38}, "shares_at_the_fermi_level_percent": {"Ru 4d": 36, "Y 4d": 33, "Rh 4d": 8, "the rest": 23}, "states_at_the_fermi_level_per_eV_per_atom_of_its_element": {"Y 4d": 0.35, "Ru 4d": 0.51, "Rh 4d": 0.35}}, "ground_state": {"method": "r²SCAN", "program": "our DFT code", "energy_above_hull_meV_per_atom": 20, "magnetic_order": "none"}, "notes_on_the_results": {"notes": ["Within 1.5 eV of the Fermi level the density of states, per eV and atom and averaged over about 0.1 eV, is highest (2.30) at −1.05 eV. Within 1.5 eV of the Fermi level it is lowest (0.21) at +0.85 eV."]}, "run_times": {"this_property": ["Our DFT code, r²SCAN single point with density of states (8 atoms, 384 k-points, 1,960-point k-mesh for the density of states): 15 s on 16 vCPUs (AMD EPYC)."]}}